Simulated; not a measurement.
{"material": "Pm-3m NiAl(110) on Ia-3d Y₃Al₅O₁₂(110)", "family": "metals on semiconductors and insulators", "design": {"substrate": "Y3Al5O12", "film": "NiAl", "fit": 1}, "method": "One abrupt interface between two stoichiometric slabs in vacuum, at 0 K, with the film strained to the substrate. Indices are on the axes of each space group's standard setting. Each crystal was relaxed beforehand in r²SCAN+rVV10 in VASP. The learned potential PET-MAD ranked its faces and endings, and with D3 chose the arrangement, and but for magnetic metals and some other magnets set the film's thinning and inner displacements and each slab's far face, which DFT holds as they are. r²SCAN+rVV10 in our DFT code (PAW, 480 eV, dipole correction) relaxed up to 6 Å on each side of the interface, and the same atoms of each slab alone, for up to three pairs of endings. The values are those of the pair with the highest work of separation less the cost of its two cuts, which is the potential's less what the bare slabs gain in DFT. That pair's bare substrate is then looked up in a table, made once beforehand, of the slabs that this library's calculations relaxed for the same cut of that face. The lowest in the same cell and on the same k-mesh is taken, unless one on another mesh, or in a smaller cell that tiles this one, is clearly lower. Any with more paired anions is passed over. The table's slab is run as it stands, in this cell and on this k-mesh, and here it's 0.26 J/m² lower than the search's own. So the work of separation, the substrate's bare levels and the dipole are that slab's. The bare film is the search's own, and may not be its lowest. The field that carries the joined cell's band edges to the interface is still fitted with the search's own slab. Band edges are those of the unstrained bulk crystals in HSE06, plus any spin–orbit shift, lined up by the atoms' potentials in each slab's middle, and followed to the interface along any field there. The spin–orbit shifts of Y₃Al₅O₁₂ are from r²SCAN in VASP.", "check_against_measurements": {"summary": "The barriers were compared with published measurements on 249 pairs, whatever face was measured and with a pair's two barriers related by its measured gap, and were 0.45 eV off for electrons and 0.53 for holes (root mean square), with the largest misses on wide gaps. Their differences between two substrates under one metal beat predicting none, though for electrons only narrowly without the gaps of over 5 eV, but those between two metals on one substrate didn't: they were 0.44 eV off against 0.38, though 70% of those measured at 0.2 eV or more had the right sign. The works were compared with those of 62 pairs, mostly from liquid drops on ceramics or glass and then raised by 28% (the median by which the solid metals' calculated surface energies exceed their liquids' measured surface tensions), and were 0.76 J/m² too high on average, most of all on nitrides, SiC and diamond, and their differences were worse than predicting none (1.04 against 0.54 J/m²). The dipole is unchecked. Where two metals' barriers were calculated to differ by 0.65 eV or more, the measured difference was typically a third of that, so a ranking of metals is the calculation's, and may not hold in real contacts. The 25 electron barriers that were calculated at 0.6 eV or less, with 1.5 eV or more for holes, were 0.5 eV too low on average. About a fifth of the library was added after this comparison: most of its magnets, ordered alloys and semimetals, every crystal of over 24 atoms, and those with Pr, Nd or a noble gas. Eleven electron barriers with those metals, seven of them Cr's, were then 0.77 eV off, or 0.43 without Cr on BN, which was 2.2 eV too low. Three more were stopped unfinished.", "properties": {"electron barrier": {"bar": "missed, with an error in a change of substrate of 0.63 eV, against a bar of 0.40 and 1.31 for predicting no change", "least_change_taken_as_resolved": "0.65 eV"}, "hole barrier": {"bar": "missed, with an error in a change of substrate of 0.80 eV, against a bar of 0.40 and 1.71 for predicting no change", "least_change_taken_as_resolved": "0.8 eV"}}, "failed": {"a barrier's change between two metals on one substrate": "an error of 0.44 eV, against a bar of 0.40 and 0.38 for predicting no change", "work of separation": "an error in a change of 1.04 J/m², against a bar of 0.45 and 0.54 for predicting no change"}}, "known_limit": "Against measurements of liquid metals on crystals with a gap, this method's works of separation did worse than predicting no change. They are those of ideal, clean faces, and can be many times the measured ones, above all on diamond, SiC and nitrides.", "warnings": ["Only those faces of Y₃Al₅O₁₂ that have small cells were tried, so it may have one of lower energy.", "Nothing tests how far the two crystals would react in time, or whether this interface could be grown. Other faces, endings or oxygen contents can give very different values."], "caution": "Some of these results are doubtful; see the notes after them.", "substrate": {"formula": "Y3Al5O12", "space_group": "Ia-3d", "lattice_lengths_A": [11.98, 11.98, 11.98], "face": "(110)", "cells_in_the_ending": 1, "outer_planes_before_relaxing": "O, YAl at 0.4 Å, O₃ at 1.0 Å, Y₂Al₂O₄ at 1.6 Å (the cut goes through a plane of O₄, and leaves it partly filled, with O)", "on_the_relaxed_bare_face": "each element's outermost atom lies at a depth of 0.0 Å for O, 0.6 Å for Y and 0.7 Å for Al", "hse06_gap_eV": 6.25, "r2scan_rvv10_gap_without_spin_orbit_coupling_eV": 5.06, "spin_orbit_coupling_included": true, "bare_ionisation_energy_eV": 7.45, "bare_electron_affinity_eV": 1.2}, "film": {"formula": "NiAl", "space_group": "Pm-3m", "lattice_lengths_A": [2.857, 2.857, 2.857], "face": "(110)", "cells_in_the_ending": 1, "outer_planes_before_relaxing": "NiAl, NiAl at 2.0 Å", "on_the_relaxed_bare_face": "each element's outermost atom lies at a depth of 0.0 Å for Al and 0.1 Å for Ni", "note": "The lattice lengths are the unstrained crystal's, and the bare levels the strained film's.", "bare_work_function_eV": 4.89}, "fit": "8 cells of NiAl(110) on 1 of Y₃Al₅O₁₂(110), with [1-1-1] along [1-1-1], in 101.5 Å² and 296 atoms; the film is strained by +4.8% and +4.8% in the plane and −2.4% along its normal", "values": {"electron_barrier_eV": 2.38, "hole_barrier_eV": 3.87, "work_of_separation_J_per_m2": 1.57, "shortest_distance_across_A": 1.7, "interface_dipole_eV": 1.31}, "standard_errors": {}, "definitions": {"electron_barrier_eV": "The substrate's conduction edge less the Fermi level.", "hole_barrier_eV": "The Fermi level less the substrate's valence edge.", "work_of_separation_J_per_m2": "The energy to part the interface into two relaxed slabs, with the film still strained.", "shortest_distance_across_A": "The shortest distance between an atom of the substrate and one of the film.", "interface_dipole_eV": "How far joining raises the film's levels against the substrate's, from where a common vacuum level puts them."}, "search": ["the learned potential PET-MAD, with D3's dispersion, relaxed 32 placings, and has a work of separation of 1.80 J/m² for this one, against its own bare slabs", "Y₃Al₅O₁₂ ends, before relaxing and in one cell of its face, in O, YAl at 0.4 Å, O₃ at 1.0 Å, Y₂Al₂O₄ at 1.6 Å (the cut goes through a plane of O₄, and leaves it partly filled, with O)", "NiAl ends, before relaxing and in one cell of its face, in NiAl, NiAl at 2.0 Å"], "other_endings": [], "bonding": "shortest distance across 1.70 Å (Al–O, the film's atom first); contacts within 1.17 times their covalent radii and 0.7 Å of both atoms' shortest: Al–O 3.9 per nm² at 1.70–1.89 Å, Ni–O 1.0 per nm² at 1.95 Å, Ni–Al 2.0 per nm² at 2.24–2.68 Å, Ni–Y 2.0 per nm² at 2.59–3.16 Å, Al–Al 1.0 per nm² at 2.78 Å, Al–Y 2.0 per nm² at 3.22–3.23 Å", "structure": {"cell_A": [[10.375, 0.0, 0.0], [-3.458, 9.782, 0.0], [0.0, 0.0, 46.08]], "symbols": "O Y Al O O O Y Y Al Al O O O O O O O O Al Al Al Al O O O O O O O O Y Y Al Al O O O O Y Y Al Al O O O O Y Y Al Al O O O O O O O O Al Al Al Al O O O O O O O O Y Y Al Al O O O O Y Y Al Al O O O O Y Y Al Al O O O O O O O O Al Al Al Al O O O O O O O O Y Y Al Al O O O O Y Y Al Al O O O O Y Y Al Al O O O O O O O O Al Al Al Al O O O O O O O O Y Y Al Al O O O O Y Y Al Al O O O O Y Y Al Al O O O O O O O O Al Al Al Al O O O O O O O O Y Y Al Al O O O Y Al O Ni Al Ni Al Ni Al Ni Al Ni Al Ni Al Ni Al Ni Al Ni Al Ni Al Ni Al Ni Al Ni Al Ni Al Ni Al Ni Al Ni Al Ni Al Ni Al Ni Al Ni Al Ni Al Ni Al Ni Al Ni Al Ni Al Ni Al Ni Al Ni Al Ni Al Ni Al Ni Al Ni Al Ni Al Ni Al Ni Al Ni Al Ni Al Ni Al Ni Al Ni Al Ni Al Ni Al Ni Al Ni Al Ni Al Ni Al Ni Al", "substrate_atoms": 200, "positions_from_the_learned_potential_A": [[2.89, 2.3, 6.7], [6.27, 4.74, 7.05], [4.39, 2.21, 7.46], [6.03, 1.92, 6.8], [2.37, 5.06, 7.47], [-0.4, 4.88, 7.41], [1.13, 3.18, 7.57], [0.95, 6.58, 7.89], [4.17, 7.96, 8.1], [7.53, 1.71, 7.79], [9.15, 1.07, 7.69], [2.61, 8.51, 7.8], [7.46, 6.0, 8.14], [4.8, 3.78, 8.23], [4.73, 6.34, 8.03], [7.62, 3.45, 8.23], [0.26, 8.62, 8.77], [1.24, 1.22, 8.78], [10.16, 0.24, 8.98], [-1.57, 4.86, 8.83], [3.47, 4.93, 8.9], [1.76, 9.61, 9.02], [6.73, 1.01, 9.25], [5.3, 8.72, 9.15], [2.34, 3.56, 9.59], [-0.52, 6.25, 9.65], [-0.54, 3.62, 9.78], [2.37, 6.26, 9.76], [-2.57, 8.49, 9.85], [4.19, 1.4, 9.25], [6.21, 6.73, 9.89], [6.19, 3.14, 10.05], [2.49, 1.82, 9.82], [-0.86, 7.96, 9.92], [4.67, 4.9, 10.46], [7.5, 4.93, 10.49], [2.14, 9.02, 10.71], [9.82, 0.8, 10.7], [0.88, 4.87, 11.0], [7.76, 0.02, 11.13], [2.6, 7.35, 11.11], [9.49, 2.49, 11.06], [4.29, 7.56, 11.51], [7.8, 2.3, 11.53], [-0.49, 8.42, 11.63], [2.28, 1.38, 11.54], [4.28, 0.58, 12.14], [-2.61, 9.16, 12.06], [7.79, 5.51, 12.11], [4.31, 4.3, 12.08], [5.27, 2.79, 12.11], [6.8, 6.98, 12.14], [0.14, 3.12, 12.34], [1.59, 6.66, 12.34], [-0.89, 5.78, 12.48], [2.62, 4.0, 12.48], [5.65, 9.19, 13.0], [6.45, 0.59, 13.0], [6.92, 2.45, 13.17], [1.73, 2.45, 13.17], [5.19, 7.34, 13.17], [-0.0, 7.34, 13.17], [4.72, 5.48, 13.34], [7.38, 4.3, 13.34], [0.89, 8.89, 13.86], [0.84, 0.89, 13.86], [3.32, 1.77, 14.0], [-1.59, 8.01, 14.0], [8.51, 2.06, 14.17], [3.6, 7.72, 14.17], [-0.86, 4.28, 14.23], [2.59, 5.5, 14.23], [2.59, 9.17, 14.23], [9.51, 0.61, 14.23], [0.47, 6.26, 14.69], [1.26, 3.52, 14.69], [6.08, 7.16, 14.86], [6.02, 2.62, 14.86], [2.59, -0.0, 15.29], [6.05, 4.89, 15.29], [7.78, 7.34, 15.29], [4.32, 2.45, 15.29], [8.18, 5.67, 15.72], [3.92, 4.11, 15.72], [9.21, 0.08, 15.89], [2.9, 9.7, 15.89], [4.32, 7.95, 16.35], [7.78, 1.83, 16.35], [0.86, 3.06, 16.35], [0.86, 6.72, 16.35], [2.57, 6.26, 16.41], [-0.84, 3.52, 16.41], [4.02, 1.28, 16.57], [-2.29, 8.51, 16.57], [1.17, 1.36, 16.72], [0.56, 8.42, 16.72], [7.05, 3.83, 17.24], [5.05, 5.95, 17.24], [3.46, 4.89, 17.41], [5.19, -0.0, 17.41], [0.0, 0.0, 17.41], [-1.73, 4.89, 17.41], [-0.14, 5.95, 17.57], [1.87, 3.83, 17.57], [5.75, 8.42, 18.1], [6.35, 1.36, 18.1], [2.9, 8.51, 18.24], [9.21, 1.28, 18.24], [4.35, 3.52, 18.41], [7.75, 6.26, 18.41], [2.59, 1.83, 18.47], [-0.86, 7.95, 18.47], [6.05, 6.72, 18.47], [6.05, 3.06, 18.47], [-2.29, 9.7, 18.93], [4.02, 0.08, 18.93], [-1.26, 4.11, 19.1], [2.99, 5.67, 19.1], [4.32, 9.78, 19.52], [0.86, 4.89, 19.52], [-0.86, 2.45, 19.52], [2.59, 7.34, 19.52], [0.84, 2.62, 19.95], [0.89, 7.16, 19.95], [6.45, 3.52, 20.12], [5.65, 6.26, 20.12], [7.78, 5.5, 20.58], [4.32, 4.28, 20.58], [4.32, 0.61, 20.58], [-2.59, 9.17, 20.58], [-1.59, 7.72, 20.64], [3.32, 2.06, 20.64], [3.6, 8.01, 20.81], [8.51, 1.77, 20.81], [6.02, 0.89, 20.95], [6.08, 8.89, 20.95], [2.2, 4.3, 21.47], [-0.47, 5.48, 21.47], [-0.0, 7.34, 21.64], [5.19, 7.34, 21.64], [1.73, 2.45, 21.64], [6.92, 2.45, 21.64], [1.26, 0.59, 21.81], [0.47, 9.19, 21.81], [7.82, 4.0, 22.35], [4.29, 5.79, 22.33], [6.79, 6.67, 22.48], [5.32, 3.14, 22.44], [1.6, 6.98, 22.68], [0.13, 2.81, 22.69], [2.6, 9.14, 22.67], [9.51, 0.63, 22.72], [-0.83, 4.28, 22.72], [2.57, 5.52, 22.69], [7.39, 1.41, 23.15], [4.7, 8.4, 23.18], [2.6, 2.26, 23.32], [-0.89, 7.54, 23.33], [6.09, 4.89, 23.74], [-0.9, 9.78, 23.71], [4.29, 2.48, 23.69], [-2.57, 7.33, 23.76], [4.69, 0.79, 24.02], [-3.0, 9.0, 24.21], [2.29, 4.93, 24.32], [-0.53, 4.86, 24.34], [0.92, 3.08, 24.93], [0.9, 6.7, 24.98], [4.32, 7.87, 24.82], [7.77, 1.93, 24.79], [9.43, 1.32, 24.94], [2.63, 8.44, 24.95], [7.49, 6.15, 25.05], [4.65, 3.62, 24.99], [4.71, 6.2, 25.16], [7.4, 3.58, 25.28], [0.17, 8.79, 25.77], [1.61, 1.01, 25.82], [-3.4, 9.76, 25.91], [-1.62, 4.96, 25.91], [3.43, 4.85, 25.77], [5.08, 0.11, 25.62], [6.69, 1.03, 25.87], [5.32, 8.63, 26.07], [2.54, 3.37, 26.54], [-0.63, 6.41, 26.51], [-0.53, 3.62, 26.53], [2.4, 6.09, 26.63], [-2.64, 8.38, 26.92], [4.42, 1.31, 26.8], [6.27, 6.65, 26.9], [5.78, 3.08, 26.91], [2.72, 1.69, 27.07], [-0.93, 8.07, 27.01], [4.62, 5.01, 27.54], [7.75, 5.12, 27.61], [9.83, 0.85, 27.61], [7.72, 0.05, 27.52], [9.4, 2.62, 27.81], [7.61, 2.33, 27.98], [7.98, 4.05, 39.28], [5.39, 4.06, 39.38], [6.25, 5.28, 37.37], [7.11, 2.83, 37.42], [7.98, 4.06, 35.46], [5.39, 4.06, 35.44], [6.29, 5.31, 33.43], [7.14, 2.89, 33.47], [8.04, 4.18, 31.45], [5.42, 4.08, 31.49], [5.04, 5.29, 29.47], [7.14, 2.71, 29.71], [2.79, 4.05, 39.28], [0.2, 4.06, 39.38], [1.06, 5.28, 37.37], [1.93, 2.83, 37.42], [2.79, 4.06, 35.46], [0.2, 4.06, 35.44], [1.12, 5.32, 33.57], [1.97, 2.86, 33.48], [2.86, 4.11, 31.47], [0.33, 4.24, 31.68], [0.97, 5.38, 29.66], [1.87, 2.96, 29.53], [6.25, 1.61, 39.28], [3.66, 1.61, 39.38], [4.52, 2.83, 37.37], [5.39, 0.39, 37.42], [6.25, 1.61, 35.46], [3.66, 1.61, 35.44], [4.56, 2.83, 33.46], [5.33, 0.38, 33.53], [6.2, 1.59, 31.63], [3.57, 1.6, 31.54], [4.49, 2.73, 29.74], [5.25, 0.39, 29.66], [6.25, 8.95, 39.28], [3.66, 8.95, 39.38], [7.98, 0.39, 37.37], [5.39, 7.72, 37.42], [6.25, 8.95, 35.46], [3.66, 8.95, 35.44], [7.96, 0.41, 33.45], [5.39, 7.73, 33.45], [6.28, 9.04, 31.46], [3.47, 8.8, 31.72], [7.77, 0.23, 30.09], [5.2, 7.74, 29.72], [1.07, 1.61, 39.28], [8.85, 1.61, 39.38], [-0.66, 2.83, 37.37], [0.2, 0.39, 37.42], [1.06, 1.61, 35.46], [8.84, 1.61, 35.44], [-0.64, 2.88, 33.49], [0.18, 0.4, 33.48], [1.03, 1.69, 31.55], [8.88, 1.68, 31.56], [-0.56, 3.16, 29.94], [0.16, 0.59, 29.37], [1.07, 8.95, 39.28], [-1.53, 8.95, 39.38], [2.79, 0.39, 37.37], [0.2, 7.72, 37.42], [1.06, 8.95, 35.46], [-1.53, 8.95, 35.44], [2.74, 0.38, 33.48], [0.12, 7.69, 33.47], [0.93, 8.94, 31.59], [-1.58, 9.01, 31.46], [2.68, 0.55, 29.45], [0.18, 7.83, 29.52], [4.52, 6.5, 39.28], [1.93, 6.5, 39.38], [2.79, 7.72, 37.37], [3.66, 5.28, 37.42], [4.52, 6.5, 35.46], [1.93, 6.5, 35.44], [2.74, 7.62, 33.55], [3.67, 5.24, 33.51], [4.42, 6.45, 31.6], [1.88, 6.52, 31.5], [2.69, 7.85, 29.62], [2.98, 5.86, 28.25], [-0.66, 6.5, 39.28], [7.12, 6.5, 39.38], [-2.39, 7.72, 37.37], [-1.53, 5.28, 37.42], [-0.67, 6.5, 35.46], [7.11, 6.5, 35.44], [-2.45, 7.73, 33.4], [-1.55, 5.33, 33.47], [-0.84, 6.51, 31.34], [7.02, 6.5, 31.28], [-2.37, 8.01, 29.48], [-1.68, 5.29, 29.17]], "relaxed_positions_A": [[2.89, 2.3, 6.7], [6.27, 4.74, 7.05], [4.39, 2.21, 7.46], [6.03, 1.92, 6.8], [2.37, 5.06, 7.47], [-0.4, 4.88, 7.41], [1.13, 3.18, 7.57], [0.95, 6.58, 7.89], [4.17, 7.96, 8.1], [7.53, 1.71, 7.79], [9.15, 1.07, 7.69], [2.61, 8.51, 7.8], [7.46, 6.0, 8.14], [4.8, 3.78, 8.23], [4.73, 6.34, 8.03], [7.62, 3.45, 8.23], [0.26, 8.62, 8.77], [1.24, 1.22, 8.78], [10.16, 0.24, 8.98], [-1.57, 4.86, 8.83], [3.47, 4.93, 8.9], [1.76, 9.61, 9.02], [6.73, 1.01, 9.25], [5.3, 8.72, 9.15], [2.34, 3.56, 9.59], [-0.52, 6.25, 9.65], [-0.54, 3.62, 9.78], [2.37, 6.26, 9.76], [-2.57, 8.49, 9.85], [4.19, 1.4, 9.25], [6.21, 6.73, 9.89], [6.19, 3.14, 10.05], [2.49, 1.82, 9.82], [-0.86, 7.96, 9.92], [4.67, 4.9, 10.46], [7.5, 4.93, 10.49], [2.14, 9.02, 10.71], [9.82, 0.8, 10.7], [0.88, 4.87, 11.0], [7.76, 0.02, 11.13], [2.6, 7.35, 11.11], [9.49, 2.49, 11.06], [4.29, 7.56, 11.51], [7.8, 2.3, 11.53], [-0.49, 8.42, 11.63], [2.28, 1.38, 11.54], [4.28, 0.58, 12.14], [-2.61, 9.16, 12.06], [7.79, 5.51, 12.11], [4.31, 4.3, 12.08], [5.27, 2.79, 12.11], [6.8, 6.98, 12.14], [0.14, 3.12, 12.34], [1.59, 6.66, 12.34], [-0.89, 5.78, 12.48], [2.62, 4.0, 12.48], [5.65, 9.19, 13.0], [6.45, 0.59, 13.0], [6.92, 2.45, 13.17], [1.73, 2.45, 13.17], [5.19, 7.34, 13.17], [0.0, 7.34, 13.17], [4.72, 5.48, 13.34], [7.38, 4.3, 13.34], [0.89, 8.89, 13.86], [0.84, 0.89, 13.86], [3.32, 1.77, 14.0], [-1.59, 8.01, 14.0], [8.51, 2.06, 14.17], [3.6, 7.72, 14.17], [-0.86, 4.28, 14.23], [2.59, 5.5, 14.23], [2.59, 9.17, 14.23], [9.51, 0.61, 14.23], [0.47, 6.26, 14.69], [1.26, 3.52, 14.69], [6.08, 7.16, 14.86], [6.02, 2.62, 14.86], [2.59, 0.0, 15.29], [6.05, 4.89, 15.29], [7.78, 7.34, 15.29], [4.32, 2.45, 15.29], [8.18, 5.67, 15.72], [3.92, 4.11, 15.72], [9.21, 0.08, 15.89], [2.9, 9.7, 15.89], [4.32, 7.95, 16.35], [7.78, 1.83, 16.35], [0.86, 3.06, 16.35], [0.86, 6.72, 16.35], [2.57, 6.26, 16.41], [-0.84, 3.52, 16.41], [4.02, 1.28, 16.57], [-2.29, 8.51, 16.57], [1.17, 1.36, 16.72], [0.56, 8.42, 16.72], [7.05, 3.83, 17.24], [5.05, 5.95, 17.24], [3.46, 4.89, 17.41], [5.19, 0.0, 17.41], [0.0, 0.0, 17.41], [-1.73, 4.89, 17.41], [-0.14, 5.95, 17.57], [1.87, 3.83, 17.57], [5.75, 8.42, 18.1], [6.35, 1.36, 18.1], [2.9, 8.51, 18.24], [9.21, 1.28, 18.24], [4.35, 3.52, 18.41], [7.75, 6.26, 18.41], [2.59, 1.83, 18.47], [-0.86, 7.95, 18.47], [6.05, 6.72, 18.47], [6.05, 3.06, 18.47], [-2.29, 9.7, 18.93], [4.02, 0.08, 18.93], [-1.26, 4.11, 19.1], [2.99, 5.67, 19.1], [4.32, 9.78, 19.52], [0.86, 4.89, 19.52], [-0.86, 2.45, 19.52], [2.59, 7.34, 19.52], [0.84, 2.62, 19.95], [0.89, 7.16, 19.95], [6.45, 3.52, 20.12], [5.65, 6.26, 20.12], [7.78, 5.5, 20.58], [4.32, 4.28, 20.58], [4.32, 0.61, 20.58], [-2.59, 9.17, 20.58], [-1.59, 7.72, 20.64], [3.32, 2.06, 20.64], [3.6, 8.01, 20.81], [8.51, 1.77, 20.81], [6.02, 0.89, 20.95], [6.08, 8.89, 20.95], [2.2, 4.3, 21.47], [-0.47, 5.48, 21.47], [0.0, 7.34, 21.64], [5.19, 7.34, 21.64], [1.73, 2.45, 21.64], [6.92, 2.45, 21.64], [1.26, 0.59, 21.81], [0.47, 9.19, 21.81], [7.83, 4.0, 22.35], [4.29, 5.79, 22.32], [6.79, 6.67, 22.48], [5.32, 3.14, 22.44], [1.6, 6.97, 22.67], [0.14, 2.8, 22.69], [2.6, 9.14, 22.67], [9.51, 0.62, 22.73], [-0.83, 4.28, 22.72], [2.59, 5.51, 22.7], [7.39, 1.41, 23.16], [4.71, 8.4, 23.18], [2.61, 2.26, 23.32], [-0.89, 7.54, 23.32], [6.08, 4.88, 23.75], [-0.9, 9.78, 23.71], [4.29, 2.48, 23.69], [-2.57, 7.33, 23.77], [4.69, 0.79, 24.03], [-2.99, 8.99, 24.21], [2.32, 4.93, 24.34], [-0.52, 4.85, 24.34], [0.95, 3.1, 24.94], [0.89, 6.69, 24.93], [4.32, 7.88, 24.82], [7.78, 1.92, 24.8], [9.43, 1.3, 24.96], [2.64, 8.44, 24.95], [7.5, 6.14, 25.05], [4.66, 3.6, 24.99], [4.71, 6.21, 25.15], [7.42, 3.58, 25.29], [0.16, 8.78, 25.76], [1.62, 1.02, 25.83], [-3.38, 9.75, 25.91], [-1.62, 4.94, 25.92], [3.48, 4.86, 25.86], [5.09, 0.1, 25.62], [6.69, 1.03, 25.88], [5.34, 8.63, 26.07], [2.56, 3.38, 26.56], [-0.63, 6.4, 26.49], [-0.52, 3.61, 26.52], [2.37, 6.13, 26.58], [-2.63, 8.38, 26.91], [4.42, 1.27, 26.83], [6.26, 6.62, 26.9], [5.79, 3.06, 26.91], [2.73, 1.7, 27.09], [-0.93, 8.05, 26.99], [4.73, 4.94, 27.41], [7.77, 5.12, 27.65], [9.86, 0.86, 27.65], [7.74, 0.06, 27.52], [9.42, 2.64, 27.84], [7.63, 2.32, 28.01], [8.0, 4.06, 39.3], [5.4, 4.06, 39.41], [6.27, 5.28, 37.39], [7.13, 2.84, 37.44], [7.99, 4.06, 35.48], [5.4, 4.06, 35.46], [6.29, 5.31, 33.42], [7.14, 2.89, 33.47], [8.05, 4.21, 31.48], [5.44, 4.15, 31.39], [4.42, 5.29, 29.3], [7.22, 2.67, 29.75], [2.81, 4.06, 39.3], [0.21, 4.06, 39.41], [1.08, 5.28, 37.39], [1.94, 2.84, 37.44], [2.8, 4.06, 35.48], [0.21, 4.06, 35.46], [1.19, 5.32, 33.61], [2.0, 2.87, 33.52], [2.86, 4.14, 31.49], [0.31, 4.2, 31.8], [0.76, 5.34, 29.77], [1.89, 3.01, 29.54], [6.27, 1.62, 39.3], [3.67, 1.62, 39.41], [4.54, 2.84, 37.39], [5.4, 0.39, 37.44], [6.26, 1.62, 35.48], [3.67, 1.62, 35.46], [4.59, 2.87, 33.45], [5.34, 0.39, 33.54], [6.17, 1.6, 31.62], [3.58, 1.61, 31.58], [4.45, 2.73, 29.76], [5.23, 0.41, 29.66], [6.27, 8.95, 39.3], [3.67, 8.95, 39.41], [8.0, 0.39, 37.39], [5.4, 7.73, 37.44], [6.26, 8.95, 35.48], [3.67, 8.95, 35.46], [7.98, 0.43, 33.49], [5.39, 7.73, 33.46], [6.29, 9.02, 31.46], [3.48, 8.82, 31.78], [7.77, 0.21, 30.1], [5.18, 7.7, 29.74], [1.08, 1.62, 39.3], [8.86, 1.62, 39.41], [-0.65, 2.84, 37.39], [0.21, 0.39, 37.44], [1.07, 1.62, 35.48], [8.86, 1.62, 35.46], [-0.67, 2.85, 33.53], [0.19, 0.39, 33.5], [1.06, 1.71, 31.58], [8.91, 1.66, 31.57], [-0.53, 3.18, 29.97], [0.17, 0.59, 29.39], [1.08, 8.95, 39.3], [-1.51, 8.95, 39.41], [2.81, 0.39, 37.39], [0.21, 7.73, 37.44], [1.07, 8.95, 35.48], [-1.52, 8.95, 35.46], [2.75, 0.39, 33.51], [0.14, 7.7, 33.49], [0.93, 8.96, 31.59], [-1.57, 9.04, 31.5], [2.67, 0.57, 29.51], [0.15, 7.83, 29.55], [4.54, 6.51, 39.3], [1.94, 6.51, 39.41], [2.81, 7.73, 37.39], [3.67, 5.28, 37.44], [4.53, 6.51, 35.48], [1.94, 6.51, 35.46], [2.76, 7.62, 33.6], [3.7, 5.24, 33.53], [4.37, 6.44, 31.59], [1.87, 6.53, 31.54], [2.69, 7.93, 29.7], [2.38, 6.07, 28.28], [-0.65, 6.51, 39.3], [7.13, 6.51, 39.41], [-2.38, 7.73, 37.39], [-1.52, 5.28, 37.44], [-0.66, 6.51, 35.48], [7.13, 6.51, 35.46], [-2.44, 7.73, 33.42], [-1.53, 5.34, 33.5], [-0.83, 6.54, 31.42], [7.06, 6.54, 31.37], [-2.38, 8.0, 29.55], [-1.71, 5.33, 29.21]], "largest_force_eV_per_A": 0.031}, "notes_on_the_results": {"warnings": ["Y₃Al₅O₁₂'s bare levels, and so the dipole, are those of its partly filled plane, and may be far from a real surface's. So may the line-up, where the crystals hardly bond.", "The joined cell has rearranged, moving an atom of Al in NiAl by 2.0 Å, and another search could end elsewhere.", "The crystals have begun to react or mix, and the values include that. These atoms have lost at least half of their shortest bonds to their own crystal, and are bonded to the other: 1 Ni of NiAl (from Al to O) and 1 Al of NiAl (from Ni to O).", "Alone, the slab of Y₃Al₅O₁₂ has rearranged, moving an atom of O by 2.8 Å. Its bare levels are that slab's, and the work is measured against it.", "The method joins the film to the table's slab again only where under 0.5 J/m² of work is left, so this joined cell is the search's own, and may not be the lowest. A lower one would have a higher work, and could have another line-up and dipole.", "The comparison with measurements had each search's own bare slabs and joined cell, so it doesn't test a work that is found this way."]}, "run_times": ["structure search with the learned potential PET-MAD and D3 (296 atoms): 1,350 s on 16 vCPUs (AMD EPYC).", "r²SCAN+rVV10 potentials and edges of a bulk crystal in our DFT code (80 atoms): 13 s on 16 vCPUs (AMD EPYC).", "HSE06 band edges of a bulk crystal in our DFT code (80 atoms): 28 s on 60 vCPUs (AMD EPYC).", "r²SCAN+rVV10 relaxation of a slab in our DFT code, 3 runs (96 to 296 atoms): 63 to 802 s each on 16 vCPUs (AMD EPYC).", "r²SCAN+rVV10 single point of a slab in our DFT code (296 atoms): 786 s on 60 vCPUs (Intel Xeon).", "r²SCAN+rVV10 single point of a slab in our DFT code, 2 runs (96 to 200 atoms): 131 to 379 s each on 16 vCPUs (AMD EPYC, Intel Xeon).", "r²SCAN+rVV10 single point of the table's slab in our DFT code (200 atoms): 424 s on 16 vCPUs (Intel Xeon).", "HSE06 band edges of Y₃Al₅O₁₂, at listed points and over the zone, in our DFT code (80 atoms): 61 s on 16 vCPUs (AMD EPYC)."]}